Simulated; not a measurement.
{"material": "Pm-3m RbCaF₃(110) on I-42d CuGaTe₂(110)", "family": "junctions of semiconductors and insulators", "design": {"substrate": "CuGaTe2", "film": "RbCaF3", "fit": 1}, "method": "One abrupt interface between two stoichiometric slabs in vacuum, at 0 K, with the film strained to the substrate. Indices are on the axes of each space group's standard setting. Each crystal was relaxed beforehand in r²SCAN+rVV10 in VASP. The learned potential PET-MAD ranked its faces and endings, and with D3 chose the arrangement, and but for magnetic metals and some other magnets set the film's thinning and inner displacements and each slab's far face, which DFT holds as they are. r²SCAN+rVV10 in our DFT code (PAW, 480 eV, dipole correction) relaxed up to 6 Å on each side of the interface, and the same atoms of each slab alone, for up to three pairs of endings. The values are those of the pair with the highest work of separation less the cost of its two cuts, which is the potential's less what the bare slabs gain in DFT. Band edges are those of the unstrained bulk crystals in HSE06, plus any spin–orbit shift from r²SCAN in VASP, lined up by the atoms' potentials in each slab's middle, and followed to the interface along any field there.", "check_against_measurements": {"summary": "The valence offsets were compared with published measurements on 103 pairs, whatever face was measured, and the conduction offsets on 40, many of them derived from measured gaps. They were 0.91 and 0.93 eV off (root mean square). Half of the valence offsets were within 0.38 eV, but 19 missed by over 1 eV, and the worst by 3.9 eV. Sorted afterwards, those with a face that is said to be made neutral by a partly filled plane, or with a warning of a field, did no better than predicting no change, and those with a gap of over 6 eV were about 1.2 eV off. The work and the dipole are unchecked. About a fifth of the library was added after this comparison: most of its magnets, ordered alloys and semimetals, every crystal of over 24 atoms, and those with Pr, Nd or a noble gas.", "properties": {"valence offset": {"bar": "missed, with a mean error in a change of 0.92 eV, against a bar of 0.35 and 1.76 for predicting no change", "least_change_taken_as_resolved": "0.95 eV"}, "conduction offset": {"bar": "missed, with a mean error in a change of 0.70 eV, against a bar of 0.35 and 1.42 for predicting no change", "least_change_taken_as_resolved": "0.95 eV"}}}, "known_limit": "Our DFT code often warns that a k-mesh, which is shifted off Γ, lacks the crystal's symmetry. For 107 bulk crystals with that warning, the HSE06 gaps were within 0.1 eV of VASP's. Its effect on the slabs is untested.", "warnings": ["Nothing tests how far the two crystals would react in time, or whether this interface could be grown. Other faces, endings or oxygen contents can give very different values."], "caution": "Some of these results are doubtful; see the notes after them.", "substrate": {"formula": "CuGaTe2", "space_group": "I-42d", "lattice_lengths_A": [6.003, 6.003, 11.971], "face": "(110)", "cells_in_the_ending": 1, "outer_planes_before_relaxing": "CuGaTe₂, CuGaTe₂ at 2.2 Å", "on_the_relaxed_bare_face": "each element's outermost atom lies at a depth of 0.0 Å for Te, 0.9 Å for Ga and 0.9 Å for Cu", "hse06_gap_eV": 1.2, "r2scan_rvv10_gap_without_spin_orbit_coupling_eV": 0.78, "spin_orbit_coupling_included": true, "bare_ionisation_energy_eV": 4.98, "bare_electron_affinity_eV": 3.78}, "film": {"formula": "RbCaF3", "space_group": "Pm-3m", "lattice_lengths_A": [4.438, 4.438, 4.438], "face": "(110)", "cells_in_the_ending": 1, "outer_planes_before_relaxing": "F, RbCaF at 1.6 Å (the cut goes through a plane of F₂, and leaves it partly filled, with F)", "on_the_relaxed_bare_face": "each element's outermost atom lies at a depth of 0.0 Å for F, 1.0 Å for Ca and 1.2 Å for Rb", "note": "The lattice lengths are the unstrained crystal's, and the bare levels the strained film's.", "hse06_gap_eV": 8.72, "r2scan_rvv10_gap_without_spin_orbit_coupling_eV": 7.38, "spin_orbit_coupling_included": true, "bare_ionisation_energy_eV": 10.1, "bare_electron_affinity_eV": 1.38}, "fit": "2 cells of RbCaF₃(110) on 1 of CuGaTe₂(110), with [1-11] along [1-11], in 50.8 Å² and 104 atoms; the film is strained by −4.3% and −4.6% in the plane and +3.8% along its normal", "values": {"valence_offset_eV": -5.34, "conduction_offset_eV": 2.18, "work_of_separation_J_per_m2": 0.67, "shortest_distance_across_A": 1.94, "interface_dipole_eV": -0.23, "alignment": "straddling (type I), with the lower conduction edge in CuGaTe₂ and the higher valence edge in CuGaTe₂"}, "standard_errors": {}, "definitions": {"valence_offset_eV": "The film's valence edge less the substrate's.", "conduction_offset_eV": "The film's conduction edge less the substrate's.", "work_of_separation_J_per_m2": "The energy to part the interface into two relaxed slabs, with the film still strained.", "shortest_distance_across_A": "The shortest distance between an atom of the substrate and one of the film.", "interface_dipole_eV": "How far joining raises the film's levels against the substrate's, from where a common vacuum level puts them."}, "search": ["the learned potential PET-MAD, with D3's dispersion, relaxed 32 placings, and has a work of separation of 0.69 J/m² for this one", "CuGaTe₂ ends, before relaxing and in one cell of its face, in CuGaTe₂, CuGaTe₂ at 2.2 Å", "RbCaF₃ ends, before relaxing and in one cell of its face, in F, RbCaF at 1.6 Å (the cut goes through a plane of F₂, and leaves it partly filled, with F)"], "other_endings": [], "bonding": "shortest distance across 1.94 Å (F–Ga, the film's atom first); contacts within 1.17 times their covalent radii and 0.7 Å of both atoms' shortest: F–Ga 2.0 per nm² at 1.94 Å, F–Cu 2.0 per nm² at 2.11 Å, Rb–Te 3.9 per nm² at 3.54–3.55 Å, Ca–Te 3.9 per nm² at 3.58–3.64 Å", "structure": {"cell_A": [[7.338, 0.0, 0.0], [-2.427, 6.925, 0.0], [0.0, 0.0, 56.0]], "symbols": "Te Cu Ga Te Te Cu Ga Te Te Cu Ga Te Te Cu Ga Te Te Cu Ga Te Te Cu Ga Te Te Cu Ga Te Te Cu Ga Te Te Cu Ga Te Te Cu Ga Te Te Cu Ga Te F Rb Ca F F F Rb Ca F F F Rb Ca F F F Rb Ca F F F Rb Ca F F F Rb Ca F F F Rb Ca F F F Rb Ca F F F Rb Ca F F F Rb Ca F F F Rb Ca F F F Rb Ca F F", "substrate_atoms": 44, "positions_from_the_learned_potential_A": [[-0.09, 2.7, 7.44], [2.1, 3.82, 8.13], [6.86, 0.21, 8.1], [2.34, 6.11, 7.16], [3.66, 2.52, 9.6], [1.43, 6.84, 9.45], [6.1, 3.53, 9.64], [-1.1, 6.15, 9.69], [2.49, 6.08, 11.68], [-0.0, 0.01, 11.74], [2.46, 3.44, 11.75], [-0.03, 2.58, 11.8], [-1.23, 6.02, 13.82], [-1.21, 3.46, 13.87], [3.67, -0.0, 13.87], [3.7, 2.64, 13.92], [0.04, 2.64, 15.95], [2.46, 3.46, 15.99], [0.0, 0.0, 15.99], [2.43, 6.02, 16.04], [3.65, 2.56, 18.07], [3.67, -0.0, 18.12], [-1.21, 3.46, 18.12], [-1.18, 6.1, 18.17], [2.49, 6.1, 20.19], [0.0, 0.0, 20.24], [2.46, 3.46, 20.24], [-0.02, 2.56, 20.29], [-1.23, 6.02, 22.31], [-1.21, 3.46, 22.36], [3.67, -0.0, 22.36], [3.7, 2.64, 22.41], [0.05, 2.63, 24.41], [2.47, 3.47, 24.49], [4.91, 6.92, 24.5], [2.43, 6.02, 24.54], [3.68, 2.51, 26.52], [1.24, 6.86, 26.65], [-1.21, 3.5, 26.56], [-1.21, 6.12, 26.69], [2.32, 6.13, 28.84], [7.15, 0.05, 28.69], [2.45, 3.57, 28.56], [-0.02, 2.61, 28.73], [5.72, 1.17, 48.84], [-1.19, 3.47, 47.59], [7.25, 0.08, 47.83], [1.51, 1.55, 48.09], [3.69, 2.6, 46.24], [6.26, 0.78, 45.99], [1.23, 1.75, 44.46], [4.88, 1.76, 44.55], [6.11, 3.49, 44.51], [6.1, 0.89, 42.9], [3.66, 2.62, 42.9], [6.1, 3.49, 41.27], [7.32, 0.03, 41.27], [1.21, 1.76, 41.27], [3.66, 2.62, 39.65], [6.1, 0.89, 39.65], [1.21, 1.76, 38.02], [4.88, 1.76, 38.02], [6.1, 3.49, 38.02], [6.1, 0.89, 36.39], [3.66, 2.62, 36.39], [6.11, 3.49, 34.81], [7.33, 0.03, 34.78], [1.18, 1.79, 34.74], [3.78, 2.6, 33.2], [6.21, 0.81, 32.99], [1.29, 1.68, 31.9], [4.88, 1.74, 31.46], [-1.21, 3.47, 31.81], [3.31, 2.84, 30.1], [0.84, 4.63, 48.84], [3.69, 0.0, 47.59], [2.37, 3.54, 47.83], [3.96, 5.01, 48.09], [-1.19, 6.07, 46.24], [1.37, 4.24, 45.99], [3.68, 5.21, 44.46], [-0.0, 5.22, 44.55], [3.65, 0.03, 44.51], [1.22, 4.36, 42.9], [-1.23, 6.09, 42.9], [3.65, 0.03, 41.27], [2.44, 3.49, 41.27], [3.66, 5.22, 41.27], [-1.23, 6.09, 39.65], [1.22, 4.36, 39.65], [3.66, 5.22, 38.02], [-0.01, 5.22, 38.02], [3.65, 0.03, 38.02], [1.22, 4.36, 36.39], [-1.23, 6.09, 36.39], [3.65, 0.03, 34.83], [2.45, 3.49, 34.77], [3.62, 5.26, 34.78], [-1.12, 5.96, 33.28], [1.36, 4.27, 32.95], [3.82, 5.16, 31.9], [0.0, 5.25, 31.45], [3.59, 0.09, 31.96], [-1.55, 6.34, 30.33]], "relaxed_positions_A": [[-0.09, 2.7, 7.44], [2.1, 3.82, 8.13], [6.86, 0.21, 8.1], [2.34, 6.11, 7.16], [3.66, 2.52, 9.6], [1.43, 6.84, 9.45], [6.1, 3.53, 9.64], [-1.1, 6.15, 9.69], [2.49, 6.08, 11.68], [0.0, 0.01, 11.74], [2.46, 3.44, 11.75], [-0.03, 2.58, 11.8], [-1.23, 6.02, 13.82], [-1.21, 3.46, 13.87], [3.67, 0.0, 13.87], [3.7, 2.64, 13.92], [0.04, 2.64, 15.95], [2.46, 3.46, 15.99], [0.0, 0.0, 15.99], [2.43, 6.02, 16.04], [3.65, 2.56, 18.07], [3.67, 0.0, 18.12], [-1.21, 3.46, 18.12], [-1.18, 6.1, 18.17], [2.49, 6.1, 20.19], [0.0, 0.0, 20.24], [2.46, 3.46, 20.24], [-0.02, 2.56, 20.29], [-1.23, 6.02, 22.31], [-1.21, 3.46, 22.36], [3.67, 0.0, 22.36], [3.7, 2.64, 22.41], [0.04, 2.63, 24.42], [2.46, 3.46, 24.48], [4.91, 6.91, 24.49], [2.43, 6.02, 24.53], [3.68, 2.5, 26.52], [1.24, 6.86, 26.63], [-1.21, 3.49, 26.55], [-1.21, 6.11, 26.68], [2.32, 6.13, 28.83], [7.15, 0.05, 28.63], [2.45, 3.58, 28.54], [-0.02, 2.62, 28.73], [5.72, 1.18, 48.81], [-1.19, 3.48, 47.56], [7.25, 0.09, 47.8], [1.51, 1.56, 48.06], [3.69, 2.61, 46.21], [6.26, 0.79, 45.96], [1.23, 1.76, 44.42], [4.88, 1.77, 44.52], [6.11, 3.5, 44.48], [6.1, 0.9, 42.87], [3.66, 2.63, 42.87], [6.11, 3.5, 41.24], [7.32, 0.04, 41.24], [1.21, 1.77, 41.24], [3.66, 2.63, 39.61], [6.1, 0.9, 39.61], [1.21, 1.77, 37.99], [4.88, 1.77, 37.99], [6.11, 3.5, 37.99], [6.1, 0.9, 36.36], [3.66, 2.63, 36.36], [6.12, 3.49, 34.74], [7.33, 0.03, 34.74], [1.18, 1.79, 34.78], [3.78, 2.6, 33.19], [6.19, 0.83, 32.98], [1.29, 1.69, 31.89], [4.88, 1.75, 31.42], [-1.22, 3.48, 31.85], [3.29, 2.86, 30.13], [0.84, 4.64, 48.81], [3.69, 0.01, 47.56], [2.37, 3.55, 47.8], [3.97, 5.02, 48.06], [-1.19, 6.08, 46.21], [1.38, 4.25, 45.96], [3.69, 5.22, 44.42], [-0.0, 5.23, 44.52], [3.65, 0.04, 44.48], [1.22, 4.37, 42.87], [-1.22, 6.1, 42.87], [3.65, 0.04, 41.24], [2.44, 3.5, 41.24], [3.67, 5.23, 41.24], [-1.22, 6.1, 39.61], [1.22, 4.37, 39.61], [3.67, 5.23, 37.99], [-0.0, 5.23, 37.99], [3.65, 0.04, 37.99], [1.22, 4.37, 36.36], [-1.22, 6.1, 36.36], [3.65, 0.03, 34.77], [2.44, 3.5, 34.73], [3.63, 5.26, 34.81], [-1.11, 5.98, 33.27], [1.33, 4.3, 32.96], [3.81, 5.16, 31.89], [-0.01, 5.26, 31.41], [3.59, 0.1, 31.96], [-1.59, 6.37, 30.38]], "largest_force_eV_per_A": 0.054}, "notes_on_the_results": {"warnings": ["In the slab of RbCaF₃, the elements' potentials have shifted from the bulk's by amounts that differ by 0.40 eV, and their mean places its edges.", "RbCaF₃'s bare levels, and so the dipole, are those of its partly filled plane, and may be far from a real surface's. So may the line-up, where the crystals hardly bond."]}, "run_times": ["structure search with the learned potential PET-MAD and D3 (104 atoms): 171 s on 16 vCPUs (AMD EPYC).", "r²SCAN+rVV10 potentials and edges of a bulk crystal in our DFT code, 2 runs (5 to 8 atoms): 3 to 8 s each on 16 vCPUs (AMD EPYC).", "HSE06 band edges of a bulk crystal in our DFT code, 2 runs (5 to 8 atoms): 7 to 24 s each on 16 vCPUs (Intel Xeon).", "r²SCAN+rVV10 relaxation of a slab in our DFT code, 3 runs (44 to 104 atoms): 33 to 861 s each on 16 vCPUs (AMD EPYC, Intel Xeon).", "r²SCAN+rVV10 single point of a slab in our DFT code, 3 runs (44 to 104 atoms): 34 to 185 s each on 16 vCPUs (AMD EPYC)."]}